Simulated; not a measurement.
{"series": "On oxides, a metal atom takes 3 Cl and then 1 CH₃CN", "what_changes": "the surface", "about": "These values are gathered from the members' own records, and the series may have further members that aren't given here. A pair of members is compared in the methods that have both. The methods disagree on it if two put it in opposite orders, each by more than any stated margin, and it's otherwise too close to tell if one is within that margin. Signs are counted likewise. A percentage is null where the mean size is within the margin. Agreement between methods doesn't show that they're right.", "quantities": [{"quantity": "the energy to take up the last ligand, in eV", "methods_and_checks": ["A model of a step in thermal atomic layer etching. Materials and reagents are varied systematically, so this pair needn't be a known or workable etch. Each value is the energy of its equation's right side less the left, so a large positive one is a very unfavourable step. What isn't in square brackets is a gas. Each gas is the one written molecule, though some would condense or form dimers, as those of Al and Ga do strongly. Plane-wave PAW DFT, with no zero-point terms. Learned potentials proposed the structures, r²SCAN+rVV10 converged them, and any other method is a single point on those. RPBE has no dispersion term, so can put a state that dispersion binds, as it does a large adsorbed molecule, far too high. This sort of step hasn't been checked against measurements on surfaces. With two or more ligands on the atom, one search alone can miss a far lower form. "], "members": [{"member": "bare bixbyite In₂O₃(111)", "note": "[In with 3 Cl, 3 H] + CH₃CN → [In with 3 Cl and 1 CH₃CN, 3 H]. With 3 Cl, 3 of the surface's own O have changed site. That state's energy includes this, on which the methods can differ much. With 3 Cl, a ligand is mainly bonded to a neighbouring In atom. With 3 Cl and 1 CH₃CN, 1 Cl lies under the surface, and no way there was calculated. So that state's energy isn't that of binding on top. With 3 Cl and 1 CH₃CN, 2 of the surface's own O have changed site. That state's energy includes this, on which the methods can differ much. By a learned potential, the surface with 3 Cl on its In atom and 3 H on its O atoms is metastable by about 1.0 eV.", "r²SCAN+rVV10": -0.57, "HSE06-D3(BJ)": -0.56, "rev-vdW-DF2": -0.56, "ωB97M-V": -0.66}, {"member": "bare bixbyite Y₂O₃(111)", "note": "[Y with 3 Cl, 3 H] + CH₃CN → [Y with 3 Cl and 1 CH₃CN, 3 H]. With 3 Cl, 3 of the surface's own O have changed site. That state's energy includes this, on which the methods can differ much. With 3 Cl and 1 CH₃CN, 1 Cl lies under the surface, and no way there was calculated. So that state's energy isn't that of binding on top. With 3 Cl and 1 CH₃CN, 2 of the surface's own O have changed site. That state's energy includes this, on which the methods can differ much. By a learned potential, the surface with 3 Cl and 1 CH₃CN on its Y atom and 3 H on its O atoms is metastable by about 1.0 eV.", "r²SCAN+rVV10": -0.14, "HSE06-D3(BJ)": -0.1, "rev-vdW-DF2": -0.15, "ωB97M-V": -0.28}, {"member": "bare α-Al₂O₃(0001)", "note": "[Al with 3 Cl, 3 H] + CH₃CN → [Al with 3 Cl and 1 CH₃CN, 3 H]. With 3 Cl, the Al atom has moved 5.6 Å from its site. With 3 Cl and 1 CH₃CN, the Al atom has moved 4.5 Å from its site, and is already partly removed. With 3 Cl and 1 CH₃CN, a ligand is mainly bonded to a neighbouring Al atom. In r²SCAN+rVV10 the last CH₃CN's uptake costs energy. Only forms that hold it on this Al atom were counted, so that state may be a forced one, whose energy includes the cost of opening the site, or a lower form was missed. The bonds that tie the atom to the surface fall from 3 to 1. By a learned potential, the surface with 3 Cl and 1 CH₃CN on its Al atom and 3 H on its O atoms is metastable by about 2.8 eV.", "r²SCAN+rVV10": 1.42, "HSE06-D3(BJ)": 1.39, "rev-vdW-DF2": 1.42, "RPBE": 1.93, "ωB97M-V": 1.48}, {"member": "bare β-Ga₂O₃(010)", "note": "[Ga with 3 Cl, 3 H] + CH₃CN → [Ga with 3 Cl and 1 CH₃CN, 3 H]. With 3 Cl, 1 of the surface's own O has changed site. That state's energy includes this, on which the methods can differ much. With 3 Cl, the Ga atom has moved 3.7 Å from its site, and is already partly removed. With 3 Cl and 1 CH₃CN, 1 of the surface's own O has changed site. That state's energy includes this, on which the methods can differ much. With 3 Cl and 1 CH₃CN, the Ga atom has moved 2.8 Å from its site, and is already partly removed. By a learned potential, the surface with 3 Cl and 1 CH₃CN on its Ga atom and 3 H on its O atoms is metastable by about 1.2 eV. The whole face can rebuild to a lower form.", "r²SCAN+rVV10": -0.26, "HSE06-D3(BJ)": -0.28, "rev-vdW-DF2": -0.27, "RPBE": 0.06, "ωB97M-V": -0.23}]}, {"quantity": "the energy for the atom to leave with its ligands, in eV", "methods_and_checks": ["A model of a step in thermal atomic layer etching. Materials and reagents are varied systematically, so this pair needn't be a known or workable etch. Each value is the energy of its equation's right side less the left, so a large positive one is a very unfavourable step. What isn't in square brackets is a gas. Each gas is the one written molecule, though some would condense or form dimers, as those of Al and Ga do strongly. Plane-wave PAW DFT, with no zero-point terms. Learned potentials proposed the structures, r²SCAN+rVV10 converged them, and any other method is a single point on those. RPBE has no dispersion term, so can put a state that dispersion binds, as it does a large adsorbed molecule, far too high. This sort of step hasn't been checked against measurements on surfaces. With two or more ligands on the atom, one search alone can miss a far lower form. "], "members": [{"member": "bare bixbyite In₂O₃(111)", "note": "[In with 3 Cl and 1 CH₃CN, 3 H] → [vacancy, 3 H] + InCl₃(CH₃CN). With 3 Cl and 1 CH₃CN, 1 Cl lies under the surface, and no way there was calculated. So that state's energy isn't that of binding on top. With 3 Cl and 1 CH₃CN, 2 of the surface's own O have changed site. That state's energy includes this, on which the methods can differ much. By a learned potential, the surface with 3 Cl and 1 CH₃CN on its In atom and 3 H on its O atoms is metastable by about 0.8 eV.", "r²SCAN+rVV10": 3.54, "HSE06-D3(BJ)": 3.38, "rev-vdW-DF2": 2.78, "ωB97M-V": 3.66}, {"member": "bare bixbyite Y₂O₃(111)", "note": "[Y with 3 Cl and 1 CH₃CN, 3 H] → [vacancy, 3 H] + YCl₃(CH₃CN). With 3 Cl and 1 CH₃CN, 1 Cl lies under the surface, and no way there was calculated. So that state's energy isn't that of binding on top. With 3 Cl and 1 CH₃CN, 2 of the surface's own O have changed site. That state's energy includes this, on which the methods can differ much. By a learned potential, the surface with 3 Cl and 1 CH₃CN on its Y atom and 3 H on its O atoms is metastable by about 1.0 eV.", "r²SCAN+rVV10": 6.61, "HSE06-D3(BJ)": 6.71, "rev-vdW-DF2": 5.91, "RPBE": 3.64, "ωB97M-V": 7.03}, {"member": "bare α-Al₂O₃(0001)", "note": "[Al with 3 Cl and 1 CH₃CN, 3 H] → [vacancy, 3 H] + AlCl₃(CH₃CN). With 3 Cl and 1 CH₃CN, the Al atom has moved 4.5 Å from its site, and is already partly removed. With 3 Cl and 1 CH₃CN, a ligand is mainly bonded to a neighbouring Al atom. In r²SCAN+rVV10 the last CH₃CN's uptake costs energy. Only forms that hold it on this Al atom were counted, so that state may be a forced one, whose energy includes the cost of opening the site, or a lower form was missed. The bonds that tie the atom to the surface fall from 3 to 1. By a learned potential, the surface with 3 Cl and 1 CH₃CN on its Al atom and 3 H on its O atoms is metastable by about 2.8 eV.", "r²SCAN+rVV10": 2.9, "HSE06-D3(BJ)": 3.15, "rev-vdW-DF2": 2.63, "RPBE": 1.18, "ωB97M-V": 2.9}, {"member": "bare β-Ga₂O₃(010)", "note": "[Ga with 3 Cl and 1 CH₃CN, 3 H] → [vacancy, 3 H] + GaCl₃(CH₃CN). With 3 Cl and 1 CH₃CN, 1 of the surface's own O has changed site. That state's energy includes this, on which the methods can differ much. With 3 Cl and 1 CH₃CN, the Ga atom has moved 2.8 Å from its site, and is already partly removed. Around the vacancy, 1 of the surface's own O has changed site. That state's energy includes this, on which the methods can differ much. By a learned potential, the surface with 3 Cl and 1 CH₃CN on its Ga atom and 3 H on its O atoms is metastable by about 1.2 eV. The whole face can rebuild to a lower form.", "r²SCAN+rVV10": 3.08, "HSE06-D3(BJ)": 3.15, "rev-vdW-DF2": 2.59, "RPBE": 1.06, "ωB97M-V": 3.0}]}, {"quantity": "the energy of the whole removal from this site, in eV", "methods_and_checks": ["A model of a step in thermal atomic layer etching. Materials and reagents are varied systematically, so this pair needn't be a known or workable etch. Each value is the energy of its equation's right side less the left, so a large positive one is a very unfavourable step. What isn't in square brackets is a gas. Each gas is the one written molecule, though some would condense or form dimers, as those of Al and Ga do strongly. Plane-wave PAW DFT, with no zero-point terms. Learned potentials proposed the structures, r²SCAN+rVV10 converged them, and any other method is a single point on those. RPBE has no dispersion term, so can put a state that dispersion binds, as it does a large adsorbed molecule, far too high. This sort of step hasn't been checked against measurements on surfaces. With two or more ligands on the atom, one search alone can miss a far lower form. "], "members": [{"member": "bare bixbyite In₂O₃(111)", "note": "[surface] + 3 HCl + CH₃CN → [vacancy, 3 H] + InCl₃(CH₃CN).", "r²SCAN+rVV10": -2.28, "HSE06-D3(BJ)": -2.37, "rev-vdW-DF2": -2.09, "RPBE": -2.15, "ωB97M-V": -2.27}, {"member": "bare bixbyite Y₂O₃(111)", "note": "[surface] + 3 HCl + CH₃CN → [vacancy, 3 H] + YCl₃(CH₃CN).", "r²SCAN+rVV10": -1.57, "HSE06-D3(BJ)": -1.52, "rev-vdW-DF2": -1.39, "RPBE": -1.78, "ωB97M-V": -1.41}, {"member": "bare α-Al₂O₃(0001)", "note": "[surface] + 3 HCl + CH₃CN → [vacancy, 3 H] + AlCl₃(CH₃CN).", "r²SCAN+rVV10": -2.7, "HSE06-D3(BJ)": -2.5, "rev-vdW-DF2": -2.4, "RPBE": -2.22, "ωB97M-V": -2.48}, {"member": "bare β-Ga₂O₃(010)", "note": "[surface] + 3 HCl + CH₃CN → [vacancy, 3 H] + GaCl₃(CH₃CN). Around the vacancy, 1 of the surface's own O has changed site. That state's energy includes this, on which the methods can differ much. The whole face can rebuild to a lower form.", "r²SCAN+rVV10": -4.91, "HSE06-D3(BJ)": -4.92, "rev-vdW-DF2": -4.55, "RPBE": -4.54, "ωB97M-V": -4.81}], "agreement": {"margin": 0.03, "all methods but RPBE": {"on_each_member's_sign": {"agree": 4, "disagree": 0}, "on_each_pair's_order": {"agree": 6, "disagree": 0}}, "all methods": {"on_each_member's_sign": {"agree": 4, "disagree": 0}, "on_each_pair's_order": {"agree": 6, "disagree": 0}}, "HSE06-D3(BJ) against r²SCAN+rVV10": {"on_each_member's_sign": {"agree": 4, "disagree": 0}, "on_each_pair's_order": {"agree": 6, "disagree": 0}, "mean_difference": 0.0375, "mean_absolute_difference_as_percent_of_the_mean_size": 3.1, "mean_absolute_difference_in_changes_between_members_as_percent_of_their_mean_size": 8.9}, "rev-vdW-DF2 against r²SCAN+rVV10": {"on_each_member's_sign": {"agree": 4, "disagree": 0}, "on_each_pair's_order": {"agree": 6, "disagree": 0}, "mean_difference": 0.258, "mean_absolute_difference_as_percent_of_the_mean_size": 9.0, "mean_absolute_difference_in_changes_between_members_as_percent_of_their_mean_size": 6.2}, "ωB97M-V against r²SCAN+rVV10": {"on_each_member's_sign": {"agree": 4, "disagree": 0}, "on_each_pair's_order": {"agree": 6, "disagree": 0}, "mean_difference": 0.123, "mean_absolute_difference_as_percent_of_the_mean_size": 4.3, "mean_absolute_difference_in_changes_between_members_as_percent_of_their_mean_size": 6.6}, "RPBE against r²SCAN+rVV10": {"on_each_member's_sign": {"agree": 4, "disagree": 0}, "on_each_pair's_order": {"agree": 6, "disagree": 0}, "mean_difference": 0.193, "mean_absolute_difference_as_percent_of_the_mean_size": 10.4, "mean_absolute_difference_in_changes_between_members_as_percent_of_their_mean_size": 22.1}}}, {"quantity": "the energy of the whole removal from the bulk crystal, in eV", "methods_and_checks": ["A model of a step in thermal atomic layer etching. Materials and reagents are varied systematically, so this pair needn't be a known or workable etch. Each value is the energy of its equation's right side less the left, so a large positive one is a very unfavourable step. What isn't in square brackets is a gas. Each gas is the one written molecule, though some would condense or form dimers, as those of Al and Ga do strongly. Plane-wave PAW DFT, with no zero-point terms. Learned potentials proposed the structures, r²SCAN+rVV10 converged them, and any other method is a single point on those. RPBE has no dispersion term, so can put a state that dispersion binds, as it does a large adsorbed molecule, far too high. This sort of step hasn't been checked against measurements on surfaces. With two or more ligands on the atom, one search alone can miss a far lower form. "], "members": [{"member": "bare bixbyite In₂O₃(111)", "note": "[In's share of the crystal] + 3 HCl + CH₃CN → InCl₃(CH₃CN) + 1.5 H₂O. It doesn't depend on the face.", "r²SCAN+rVV10": -1.04, "HSE06-D3(BJ)": -1.23, "rev-vdW-DF2": -1.17, "RPBE": -1.84, "ωB97M-V": -1.09}, {"member": "bare bixbyite Y₂O₃(111)", "note": "[Y's share of the crystal] + 3 HCl + CH₃CN → YCl₃(CH₃CN) + 1.5 H₂O. It doesn't depend on the face.", "r²SCAN+rVV10": -0.16, "HSE06-D3(BJ)": -0.12, "rev-vdW-DF2": -0.15, "RPBE": -0.9, "ωB97M-V": -0.04}, {"member": "bare α-Al₂O₃(0001)", "note": "[Al's share of the crystal] + 3 HCl + CH₃CN → AlCl₃(CH₃CN) + 1.5 H₂O. It doesn't depend on the face.", "r²SCAN+rVV10": 0.22, "HSE06-D3(BJ)": 0.27, "rev-vdW-DF2": 0.16, "RPBE": -0.51, "ωB97M-V": 0.36}, {"member": "bare β-Ga₂O₃(010)", "note": "[Ga's share of the crystal] + 3 HCl + CH₃CN → GaCl₃(CH₃CN) + 1.5 H₂O. It doesn't depend on the face.", "r²SCAN+rVV10": -0.93, "HSE06-D3(BJ)": -1.04, "rev-vdW-DF2": -1.02, "RPBE": -1.62, "ωB97M-V": -0.88}], "agreement": {"margin": 0.03, "all methods but RPBE": {"on_each_member's_sign": {"agree": 4, "disagree": 0}, "on_each_pair's_order": {"agree": 6, "disagree": 0}}, "all methods": {"on_each_member's_sign": {"agree": 3, "disagree": 1}, "on_each_pair's_order": {"agree": 6, "disagree": 0}}, "HSE06-D3(BJ) against r²SCAN+rVV10": {"on_each_member's_sign": {"agree": 4, "disagree": 0}, "on_each_pair's_order": {"agree": 6, "disagree": 0}, "mean_difference": -0.0525, "mean_absolute_difference_as_percent_of_the_mean_size": 16.6, "mean_absolute_difference_in_changes_between_members_as_percent_of_their_mean_size": 19.1}, "rev-vdW-DF2 against r²SCAN+rVV10": {"on_each_member's_sign": {"agree": 4, "disagree": 0}, "on_each_pair's_order": {"agree": 6, "disagree": 0}, "mean_difference": -0.0675, "mean_absolute_difference_as_percent_of_the_mean_size": 12.3, "mean_absolute_difference_in_changes_between_members_as_percent_of_their_mean_size": 9.9}, "ωB97M-V against r²SCAN+rVV10": {"on_each_member's_sign": {"agree": 4, "disagree": 0}, "on_each_pair's_order": {"agree": 6, "disagree": 0}, "mean_difference": 0.065, "mean_absolute_difference_as_percent_of_the_mean_size": 15.3, "mean_absolute_difference_in_changes_between_members_as_percent_of_their_mean_size": 14.1}, "RPBE against r²SCAN+rVV10": {"on_each_member's_sign": {"agree": 3, "disagree": 1}, "on_each_pair's_order": {"agree": 6, "disagree": 0}, "mean_difference": -0.74, "mean_absolute_difference_as_percent_of_the_mean_size": 126.0, "mean_absolute_difference_in_changes_between_members_as_percent_of_their_mean_size": 7.5}}}]}